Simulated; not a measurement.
{"reaction": "RhH(CO)4 + Al(CH3)3 → Rh(CH3)(CO)4 + AlH(CH3)2", "what": "Exchange of ligands in the gas: H on Rh changes places with CH3 on the Al of Al(CH3)3.", "about": "One reaction of two uncharged molecules in the gas. The first is a precursor for atomic layer or chemical vapour deposition, a fragment of one or the product of its earlier exchanges, and the other a co-reactant, etchant, by-product or radical that it may meet. Such reactions run where doses overlap, and are only analogues of those on a surface. The reaction was listed by rule, so the same pair may react faster in another way, and its molecules may never have been made. Each is taken as a monomer, though some, such as BH3 and many of Al's, dimerise. Formulas show which atoms are joined, and no multiple bonds.", "method": {"program": "PySCF 2.15.1, in Gaussian basis sets with density fitting. Elements beyond Kr have scalar-relativistic core potentials, and lighter ones no relativity.", "search": "The learned potential OrbMol-v2 searched each molecule's shapes, conformers and spins. It sought the path from random guesses with the bonds half made, and by drawing the free molecules together, and followed each saddle down on both sides. Isomers of one complex are taken to interconvert freely.", "structures": "The lowest few forms of each molecule and the lowest path's saddles were relaxed in ωB97X-D3(BJ), in def2-TZVP with def2-SVP on C and H. So were that path's intermediates, and the reactants' complex and the deepest one where the potential binds them by over 34 kJ/mol, in one whole spin. That functional also gave the harmonic vibrations (by finite differences), the dipoles, the Mayer bond orders and the Hirshfeld charges, whose free atoms are spherical, spin-restricted Hartree–Fock ones.", "energies": "Single points on those structures in def2-TZVPD, with no counterpoise correction. ωB97M-V is the main method, and each molecule has the spin that is lowest in it. Open shells are unrestricted, and so is a singlet saddle, pair's complex or molecule with a partly filled d shell, where ωB97X-D3(BJ) finds that lower. Those states were tested for stability only in that functional, from which the others start. The d⁰ molecules of Cr, Ru and Os were tested too, unless a doubt says otherwise, but are taken as open shells only where all four functionals prefer that by 8 kJ/mol or more, since exact exchange favours it. Other singlet molecules are restricted and untested. r²SCAN has no exact exchange, and usually puts barriers too low. Spin–orbit coupling is left out, but for the levels of free O, OH and halogen atoms, which are from separate first-order PBE0 runs in our DFT code.", "CCSD(T)": "On restricted Hartree–Fock orbitals with a frozen core, in def2-TZVPP, plus MP2's change on going to def2-QZVPP. It isn't extrapolated to a complete basis. Transition metals' outer s and p shells, and the d shells of Ga to Br and In to I, are correlated in these valence bases with no counterpoise correction, which overbinds their saddles and complexes (by up to 26 kJ/mol, or 39%, in a few tests in MP2).", "thermal_terms": "Ideal gases at 1 bar, of rigid rotors with unscaled harmonic vibrations, each in one conformer. The entropy of modes under about 100 cm⁻¹ is damped by Grimme's formula. All the methods share these terms."}, "known_errors": ["Against measurements on small molecules, ωB97M-V missed three of our five marks. Its reaction enthalpies are off by 7 kJ/mol on average (8%) in 27 cases with no transition metal, which passed, and by 20 (24%) in 14 with one, which missed. Its 16 rates of abstraction are off threefold on average, which passed. Its 12 other rates are off twentyfold, and their changes between like cases by 106%, which missed. The worst are its only two of transition metals: Ti(NMe2)4 with NH3 is ten million times too slow, for no known reason, and Fe(CO)4 with H2, which changes spin, 20,000 times too fast. Its 20 activation energies are off by 7 kJ/mol (42%), which missed. In that order CCSD(T), which lacks that Ti case, is off by 6%, 16%, elevenfold, eightfold and 21%. Four more cases have no calculated rate. Nearly all the rates are of silanes and germanes, and none is of Mo, W, Ru, Rh or Ir, nor of an exchange between centres, a silylation, an addition to an oxo or a transfer of O.", "In 47 random cases with a rate, most of them small, a separate search from other random starts gave one over ten times higher in 1 (2%), by 300,000 times, and over ten times lower in 2.", "DFT refines only the potential's lowest saddle for a stage, unless that fails. "], "molecules": {"RhH(CO)4": {"spin": "singlet", "reacting_bonds": ["Rh–H 1.58 Å, order 0.78"], "charges_e": ["Rh +0.16"], "dipole_D": 0.74, "symmetry_number": 3}, "Al(CH3)3": {"spin": "singlet", "reacting_bonds": ["Al–C 1.96 Å, order 1.05"], "dipole_D": 0.01, "symmetry_number": 6}, "Rh(CH3)(CO)4": {"spin": "singlet", "reacting_bonds": ["Rh–C 2.13 Å, order 0.88"], "charges_e": ["Rh +0.21"], "dipole_D": 0.46, "symmetry_number": 3}, "AlH(CH3)2": {"spin": "singlet", "reacting_bonds": ["Al–H 1.59 Å, order 0.94"], "charges_e": ["Al +0.55"], "dipole_D": 0.75, "symmetry_number": 2}}, "reaction_enthalpy_at_298_K_kJ_mol": {"ωB97M-V": 77.2, "PW6B95-D3(BJ)": 72.9, "PBE0-D3(BJ)": 75.8, "r²SCAN-D4": 73.7, "CCSD(T)": 69.7, "range": "7.5 kJ/mol, 10% of their mean size", "signs": "agree"}, "of_which_zero_point_kJ_mol": 1.2, "reaction_entropy_at_298_K_J_mol_K": -2.7, "ωB97M-V_reaction_free_energy_at_1_bar_kJ_mol": {"100 °C": 78.0, "200 °C": 77.9, "300 °C": 77.8, "400 °C": 77.7}, "paths": [{"whole_spin": "singlet", "tries": 216, "path": "The lowest found, which DFT didn't confirm whole, so it has no rate. A lower one may exist.", "another_search": "Those tries were in two searches, of which the other found no path.", "stages": [{"no_saddle_in_DFT": "The potential has one between the reactants' complex and the products' complex. DFT converged one from it, but its descents didn't reach those minima.", "electronic_energy_of_the_potentials_saddle_over_the_free_reactants_kJ_mol": {"ωB97M-V": 165.9, "PW6B95-D3(BJ)": 151.7, "PBE0-D3(BJ)": 165.8, "r²SCAN-D4": 167.9, "range": "16.2 kJ/mol, 10% of their mean size", "signs": "agree"}}]}], "run_times": ["search over shapes, conformers and spins, with the learned potential OrbMol-v2, 4 runs (10 to 13 atoms): 15 to 55 s each on 4 vCPUs (AMD EPYC, Intel Xeon).", "ωB97X-D3(BJ) relaxations and vibrations, and single points in four functionals, in PySCF, 2 runs (10 to 13 atoms): 770 to 953 s each on 8 vCPUs (AMD EPYC).", "ωB97X-D3(BJ) relaxations and vibrations, and single points in four functionals, in PySCF, 2 runs (10 to 13 atoms): 106 to 320 s each on 4 vCPUs (AMD EPYC).", "search for a reaction's path, with the learned potential OrbMol-v2, 2 runs (23 atoms): 1,187 to 1,290 s each on 16 vCPUs (AMD EPYC).", "ωB97X-D3(BJ) saddle search and vibrations, and single points in four functionals, in PySCF (23 atoms): 16,761 s on 16 vCPUs (AMD EPYC).", "CCSD(T) in a triple-zeta basis, and MP2 in that and a quadruple-zeta one, in PySCF (10 atoms): 1,965 s on 16 vCPUs (AMD EPYC).", "CCSD(T) in a triple-zeta basis, and MP2 in that and a quadruple-zeta one, in PySCF (13 atoms): 398 s on 8 vCPUs (AMD EPYC).", "CCSD(T) in a triple-zeta basis, and MP2 in that and a quadruple-zeta one, in PySCF (13 atoms): 3,852 s on 32 vCPUs (AMD EPYC).", "CCSD(T) in a triple-zeta basis, and MP2 in that and a quadruple-zeta one, in PySCF (10 atoms): 158 s on 4 vCPUs (AMD EPYC)."]}